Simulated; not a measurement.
{"property": "energy of slip along a plane", "host": "InP", "host_structure": "zinc-blende", "slip": "slip by 1/6[1 1 -2] on (1 1 1), in the glide set", "condition": "−3% of normal strain", "series": ["The slip by 1/6[1 1 -2] on (1 1 1), in the glide set in zinc-blende InP, by normal strain"], "definition": "It's the generalised stacking-fault energy: the excess over the perfect crystal, for each unit of area, as the crystal above a plane slips on that below. Its highest value is the unstable fault energy, and isn't a dislocation's Peierls barrier. On the straight path the atoms and the cell relax only along the normal. No atom relaxes along the vector, and the plane keeps its smallest cell, so a lower route may exist. The strain lies along the normal, with the plane's lattice held. Every functional's energy is at r²SCAN's constant normal stress, and counts the work done against that, which is most of the strain's effect, so their agreement on it says little.", "method": "r²SCAN, with plane waves and PAW, in a leaning periodic cell of 14 atoms with no vacuum, and one slip plane in its 23 Å. The learned potential PET-MAD mapped 99 shifts, up to 0.8 Å to either side of the straight path, in the unstrained neutral crystal. It found no route over 4% lower, and r²SCAN's top fell by under 2% when it was shaken and freed sideways. The plane waves faded out smoothly about a cutoff of 360 eV, with Gaussian smearing of 0.05 eV, and energies are taken to zero width. It was relaxed on 7×7×1 (generalised) k-points, and its energy is on 11×11×1 (generalised). The DFT code's search for lower electronic states ran on each final structure, and included magnetic ones. HSE06, PBEsol and LDA repeated the highest points and the end as single points on r²SCAN's structures, at 300, 300 and 300 eV. The structures were scaled by 0.995 for PBEsol and 0.987 for LDA, which brings the pure host to that functional's own volume. HSE06 took the coarser mesh, and its energies add r²SCAN's change from that to the finer one. There is no spin–orbit coupling, and no vibration or temperature. Neighbours are listed out to 3.12 Å, or to 1.22 times the nearest one's distance if that is more.", "known_errors": "The energy of slip hasn't been checked against measurements. Cells half as long again moved six curves' tops by 0.3% on average. A search on a wider grid, with about four times the points, found no lower unbroken path for any of 20 curves drawn at random. The effect of strain or of carriers hasn't been checked against measurements.", "geometry_r2SCAN": {"vector_in_the_printed_cells_ang": [2.088, 1.206, 0.0], "its_length_ang": 2.412, "gap_between_the_atomic_planes_ang": 0.789}, "straight_path": {"highest_energy_mJ_per_m2": {"r2SCAN": 1224, "HSE06": 1229, "PBEsol": 1228, "LDA": 1291}, "agreement": "The methods agree on the sign. They span 67, or 5% of their mean size.", "its_share_of_the_vector": 0.5, "steepest_slope_r2SCAN_GPa": 16.57, "curve_r2SCAN": {"share_of_the_vector": [0.1, 0.2, 0.3, 0.4, 0.5, 0.6, 0.7, 0.8, 0.9, 1.0], "energy_mJ_per_m2": [199, 585, 931, 1150, 1224, 1155, 941, 602, 224, 27.9], "restoring_stress_GPa": [14.26, 16.18, 11.97, 6.09, 0.1, -5.88, -11.71, -15.88, -13.97, 0.0], "expansion_along_the_normal_ang": [0.05, 0.14, 0.23, 0.29, 0.31, 0.29, 0.23, 0.15, 0.07, 0.03], "gap_on_the_mesh_eV": [1.5, 1.09, 0.81, 0.67, 0.63, 0.68, 0.83, 1.1, 1.42, 1.52], "shortest_distance_across_the_plane_ang": ["P–In 2.45", "P–In 2.41", "P–In 2.39", "P–In 2.38", "P–In 2.38", "P–In 2.38", "P–In 2.39", "P–In 2.41", "P–In 2.45", "P–In 2.54"]}, "at_the_highest_point_r2SCAN": {"on_the_coarser_mesh_mJ_per_m2": 1239, "nearest_inequivalent_atoms": [{"element": "P", "height_ang": -3.85, "neighbours_ang": "1 In at 2.511, 3 In at 2.539", "bader_charge_e": -0.97}, {"element": "In", "height_ang": -3.06, "neighbours_ang": "1 P at 2.486, 3 P at 2.539", "bader_charge_e": 1.0}, {"element": "P", "height_ang": -0.57, "neighbours_ang": "2 In at 2.381, 1 In at 2.486", "bader_charge_e": -0.99}, {"element": "In", "height_ang": 0.57, "neighbours_ang": "2 P at 2.381, 1 P at 2.493", "bader_charge_e": 0.94}, {"element": "P", "height_ang": 3.06, "neighbours_ang": "1 In at 2.493, 3 In at 2.539", "bader_charge_e": -0.97}, {"element": "In", "height_ang": 3.86, "neighbours_ang": "1 P at 2.512, 3 P at 2.539", "bader_charge_e": 0.98}], "cell_ang": [[4.177, 0.0, 0.0], [2.088, 3.617, 0.0], [-1.044, 1.809, 23.462]], "atoms_ang": ["In 2.088 1.206 0.313", "P 2.088 1.206 2.824", "In 4.177 2.411 3.623", "P 4.177 2.411 6.134", "In 2.088 3.617 6.928", "P 2.088 3.617 9.415", "In 3.133 1.809 10.558", "P 3.133 1.809 13.051", "In 1.044 3.014 13.845", "P 1.044 3.014 16.357", "In 3.133 4.220 17.156", "P 3.133 4.220 19.667", "In 3.133 1.809 20.465", "P 3.133 1.809 22.977"]}}, "energy_at_the_straight_path's_end_mJ_per_m2": {"r2SCAN": 27.9, "PBEsol": 25.9, "LDA": 29.7}, "perfect_crystal_r2SCAN": {"space_group": "F-43m (216)", "unstrained_cell_to_which_the_indices_refer": {"a_ang": 5.907, "b_ang": 5.907, "c_ang": 5.907, "alpha": 90.0, "beta": 90.0, "gamma": 90.0}, "bulk_modulus_at_fixed_shape_and_sites_GPa": 68, "unstrained_gap_eV": 1.03, "stress_xx_yy_zz_GPa_tension_positive": [-1.3, -1.3, -4.0], "atoms": [{"element": "In", "neighbours_ang": "1 P at 2.519, 3 P at 2.537", "bader_charge_e": 0.98}, {"element": "P", "neighbours_ang": "1 In at 2.519, 3 In at 2.537", "bader_charge_e": -0.98}]}, "run_times": ["r²SCAN relaxation of the perfect crystal, in the DFT code (2 atoms): 7 s on 8 vCPUs (AMD EPYC).", "a search of paths of slip on the learned potential PET-MAD (8 atoms): 17 s on 16 vCPUs (AMD EPYC).", "r²SCAN single points of the perfect crystal, in the DFT code (14 atoms): 29 s on 8 vCPUs (AMD EPYC).", "r²SCAN relaxations and single points along a slip, in the DFT code, 2 runs (14 atoms): 40 to 627 s each on 16 vCPUs (AMD EPYC, Intel Xeon).", "HSE06 single points on r²SCAN's structures, in the DFT code (14 atoms): 111 s on 16 vCPUs (Intel Xeon).", "PBEsol search for the perfect crystal's volume, in the DFT code (2 atoms): 4 s on 8 vCPUs (AMD EPYC).", "PBEsol single points on r²SCAN's structures, in the DFT code (14 atoms): 25 s on 16 vCPUs (AMD EPYC).", "LDA search for the perfect crystal's volume, in the DFT code (2 atoms): 4 s on 8 vCPUs (AMD EPYC).", "LDA single points on r²SCAN's structures, in the DFT code (14 atoms): 35 s on 16 vCPUs (Intel Xeon)."]}